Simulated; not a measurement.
{"formula": "YCmZr2O7", "space_group": "Imma", "property": "effective masses", "method": {"name": "r²SCAN without spin–orbit coupling or phonons, as the bare bands' conductivity masses, averaged over each edge's carriers at 300 K", "program": "The DFT code and BoltzTraP2 26.3.1"}, "notes": ["A carrier's mass is the harmonic mean over directions.", "The distance to the next band is the least at one k-point, among the states within 0.1 eV of the edge.", "The moments are held in their order, which a real crystal may have lost at 300 K. Another order, even of nearly the same energy, can halve or double a heavy mass.", "In reality an actinide's 5f bands are much changed by spin–orbit coupling and by correlation, which are left out, so the figures for any edge that is made of them are only a rough guide.", "Coordinates of k are in the reciprocal axes of the conventional cell.", "The remaining notes are on the crystal's structure and ground state.", "Nearly all the compounds of Cm from which the hull is built are copies of like elements' compounds, so a missing competing phase is likelier than usual.", "The gap in r²SCAN is typically 20 to 30% too narrow, by our tests.", "With spin–orbit coupling a gap in r²SCAN is usually too narrow, so it needn't be nearer the real one than the gap without.", "r²SCAN can choose the wrong magnetic order, or give one to a crystal that really has none."], "caution": "Some of these results are doubtful; see the notes after them.", "values": {"electron_mass_mₑ": 0.72, "electron_masses_by_direction_mₑ": {"along a": 0.71, "along c": 0.71, "along b": 0.73}, "electron_density_of_states_mass_mₑ": 0.69, "effective_density_of_conduction_states_at_300_K_per_cm3": 1.4e+19, "conduction_bottom_at": "Γ", "distance_to_the_next_conduction_band_of_its_spin_eV": 1.23, "hole_mass_mₑ": 8.3, "hole_masses_by_direction_mₑ": {"along a": 5.1, "along c": 9.6, "along b": 16}, "hole_density_of_states_mass_mₑ": 15, "effective_density_of_valence_states_at_300_K_per_cm3": 1.4e+21, "valence_top_at": "zone-boundary point k = (0.5, 0.5, 0)", "distance_to_the_next_valence_band_of_its_spin_eV": 0.37}, "structure": {"cell": {"a": 7.486, "b": 7.481, "c": 10.592}, "sites": [["Y", "4c", 0.25, 0.25, 0.25], ["Cm", "4a", 0, 0, 0], ["Zr", "4b", 0, 0, 0.5], ["Zr", "4d", 0.25, 0.25, 0.75], ["O", "4e", 0, 0.25, 0.1327], ["O", "4e", 0, 0.25, 0.4132], ["O", "4e", 0, 0.25, 0.8374], ["O", "16j", 0.2114, 0.0362, 0.6262]], "relaxed_in": "r²SCAN", "starting_structure": "a guess, made by putting other elements into another crystal's structure, with its cell estimated from like compounds, by learned potentials and a fit to DFT's volumes"}, "ground_state": {"method": "r²SCAN", "program": "dft", "energy_above_hull_meV_per_atom": 29, "magnetic_order": "antiferromagnetic"}, "notes_on_the_results": {"on_the_method": {"known_error": "We have no test on magnets or on bands as narrow as its holes', whose masses depend strongly on the functional, and whose real carriers often hop as small polarons."}}, "run_times": {"this_property": ["r²SCAN single point with band energies, 5 runs (22 atoms, 5×5×5 k-mesh, spin-polarised): from 68 s (bands at 58 k-points) to 2.4 min (bands at 292 k-points) on 16 vCPUs (Intel Xeon), summing to 8.6 min.", "BoltzTraP2, band interpolation and Boltzmann transport (22 atoms, 6 bands, 420 irreducible k-points): 4 s on 4 vCPUs (AMD EPYC).", "Together these used 2.3 vCPU-hours."]}}